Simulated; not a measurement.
{"film": "amorphous In–Ga–Mg oxide (In:Ga:Mg = 1:1:1)", "defect": "an oxygen vacancy", "series": "Oxygen vacancies in amorphous In–Ga–Mg oxide (In:Ga:Mg = 1:1:1), from site to site", "method": "Plane-wave PAW DFT in our DFT code, at the one k-point (¼, ¼, ¼) and at the film's own fixed lattice. r²SCAN found the structures, with the middle of a smooth cutoff at 330 eV in the searches and then at 540 eV. HSE06, DD-PBE0 and HISS are single points at those structures, at 510 eV. DD-PBE0 has 1/ε∞ = 0.3 of exact exchange, by the film's calculated ε∞, and HISS is a double range-separated hybrid. An even number of electrons was relaxed without spin, and then tested for a lower magnetic state in r²SCAN, but in the hybrids only at saddles with a narrow gap. \"HSE06, relaxed\" is no single point, but has each structure converged again in HSE06. At each charge DFT relaxed starting structures about the site, and for a full shell that stayed there a learned potential proposed more. The lowest form at the site was taken, which needn't be the lowest in the cell. Where hops were searched, it then settled, step by step, into any lower minimum that it reaches with its electrons kept, either over less than 0.2 eV or, if that minimum is no hop away, by a way no higher than its lowest hop. Values are for the settled form unless they say otherwise. A vacancy lies at that O site of the perfect film which is left over when all O are matched to those by the least movement, so it can move while trapped electrons stay on some of the same metals. An ionised one often settles at another site, and its main level then includes that move. Annealing, which wasn't done, would let an ionised one find lower sites and the glass close up further about it, and so raise its levels. Where no other start held two electrons, some moved metals or an O by 1 to 3 Å to make room for them, and how fast such a form arises is unknown. A hop moves an O or H by over 1.5 Å to another site, or changes what an H is bonded to. It keeps any trapped electrons at every minimum and saddle on its way, and in r²SCAN has a barrier back of at least 0.15 eV. Its barrier is r²SCAN's highest saddle over the start, with no zero-point energy or correction for images. Where it has several, those within 0.1 eV of that one were tested too, and some lower ones, as where its prefactor is large. Its rate adds the waiting time over any of them that lengthens the wait by a quarter or more in some method. An untested one may still be the slowest. A rate is along that one way, and counts no time in any minimum but the start. A hop's end may fall further. A single hop may be undone, so these aren't the activation energies of diffusion. Climbing-image nudged elastic bands (NEBs) ran towards the likeliest neighbouring minima. A saddle was sought at each hump, and any that converged was relaxed down both sides, until saddles, or NEBs with no hump, joined the two ends, or a few rounds had run. The lowest hops found are given, with each sort of end in turn. Rates are from harmonic transition-state theory with quantum modes and no thermal expansion, times Skodje and Truhlar's tunnelling factor for a parabolic barrier. A prefactor is one saddle's rate divided by exp(−barrier/kT), so it includes the zero-point energy, which the barrier leaves out. Every method's rate has r²SCAN's prefactor, in which any other mode within 15 cm⁻¹ of zero counts as 15. The modes are the whole cell's, at the lower cutoff. Structures and charges are r²SCAN's. A metal counts as bonded to O and to H within 2.65 and 2.45 Å for In, 2.35 and 2.2 Å for Ga and 2.65 and 2.45 Å for Mg. A bond to O is broken or made if it passes that by 0.15 Å on both sides. Coordinates are in Å from the O, the vacant site, the H or the middle of two H.", "film's_making": "The film is modelled by 6 cubic and periodic cells of 154 atoms, with no surface and no hydrogen of their own. They're fully oxidised (In at +3, Ga at +3, Mg at +2), so no cation dopes them, and they have no carriers. A learned potential cooled each from a melt, at 30 K/ps from 1,900 to 700 K, at no pressure. Its cations began mixed at random, and cells so small can't show whether they would separate. r²SCAN relaxed the cells to zero pressure, though a cube keeps a shear stress, mostly of 1 to 2 GPa, and aged them: it put a vacancy (neutral, and +2) or a proton at each O, or a hydride beside each metal atom, relaxed, undid that and relaxed again, and kept forms that were over 0.04 eV lower with no O–O or metal–metal bond. A wider search can still find lower ones. A sputtered or ALD film isn't made so, and its structure may differ.", "known_errors": "A random sample of defects was repeated, across some tens of amorphous oxides of In or Sn with various other cations. At the same structures, 55 r²SCAN barriers differed in VASP by 0.04 eV (root mean square; 5% of their mean). Against the RPA at the same structures, 227 barriers differed by 14% of their mean in r²SCAN, 8% in HSE06, 7% in DD-PBE0 and 18% in HISS (root mean squares). On average r²SCAN's were 7% lower, and HISS's 7% higher. The following tests are of the same methods in amorphous In–Ga–Zn oxides, and not in this film. At 34 sites r²SCAN's search was repeated with twice the effort and another seed. Of their 50 lowest barriers, 37 stayed within 0.05 eV. The rest moved by a median of 24%, and three several-fold, mostly as the defect began in another form. At the full cutoff and with opposite finite differences, 12 hops' r²SCAN prefactors moved by 0.08 of a decade (root mean square; 20%), but the harmonic approximation itself wasn't tested. Converged again in cells eight times as large, in r²SCAN at the lower cutoff, 61 barriers moved by 0.10 eV (root mean square; 12% of their mean), and most where the defect rearranges the film widely. Nine more had saddles whose filled level lay over r²SCAN's conduction edge or within 0.3 eV of it, and at least four of those ionised. Even with their electrons kept at the defect, the nine fell by 25% on average (17% in HSE06 at those structures), and two by over 75%. ", "lab_check": "Nothing that this method gives for defects in this film has been checked against measurements. Against six measured amorphous oxides with Sn or Mg, HSE06's gaps were on average 31% too narrow, and HISS's and DD-PBE0's 12 and 15% off (root mean squares). What follows is of the same method in oxides of In, Ga and Zn alone. We found no measured barrier or rate that is known to be this defect's, so these values are unchecked. Models of films' anneals and transistors' drift that were built on like calculations have missed their tests against measurements.", "cell": {"atoms": "In22 Ga22 Mg22 O88", "side_Å": 12.43, "film's_density_g/cm³": 5.2}, "site": "cell 1, site 85 (GaMg2), an O that was chosen at random, apart from its cell's others", "charges": [{"charge": "+2", "start": {"vacant_O_site_in_the_perfect_film": {"its_metals_(and_how_many_O_each_has)": "Ga at 1.82 Å (4 O), Mg at 1.90 Å (4 O), Mg at 1.92 Å (4 O)", "Bader_charge_e": -1.51, "electron's_potential_energy_over_the_mean_at_O_eV": 1.03}}, "search": "18 relaxations at neighbouring places, 70 NEBs and 78 saddles", "hops": [{"hop": "the vacancy moves", "saddles_on_the_way": 2, "film's_change": {"furthest_move": "O by 1.70 Å", "move_over_0.5_Å": "6 O, 2 In and 1 Mg", "bonds_broken": "4 In–O, 1 Ga–O and 2 Mg–O", "bonds_made": "2 In–O and 3 Mg–O"}, "saddle": {"its_unstable_mode_moves_most": "O", "moving_O's_metals": "Ga at 1.78 Å (4 O), Mg at 1.96 Å (4 O), Mg at 2.10 Å (5 O)", "atoms_within_3.5_Å_of_the_moving_O_xyz": "O 0.00 0.00 0.00; Ga 1.71 0.22 0.46; Mg -1.71 0.92 0.24; Mg -0.25 -0.82 -1.92; O -2.16 -0.20 -1.46; O 1.29 -2.51 -0.90; O 0.48 0.76 -2.84; Ga -0.02 -2.98 0.22; O 2.80 0.29 -1.00; O 2.16 1.36 1.88; O 2.58 -1.14 1.55; O -2.51 0.46 1.97; Mg 0.42 2.49 -2.04; O -0.51 2.04 2.59", "imaginary_wavenumber_cm⁻¹": 80}, "end": {"metals_about_the_emptied_site": "Ga2Mg"}, "end_over_the_start_eV": {"r²SCAN": -0.05, "HSE06": -0.02, "DD-PBE0": 0.0, "HISS": 0.05, "HSE06, relaxed": -0.04}, "barrier_eV": {"r²SCAN": 0.35, "HSE06": 0.32, "DD-PBE0": 0.32, "HISS": 0.32, "HSE06, relaxed": 0.3}, "barrier's_range_across_methods": {"eV": 0.05, "percent_of_their_mean": 14}, "zero-point_change_eV": 0.01, "rates": {"100 °C": {"prefactor_THz": 8.5, "log10_of_the_rate_per_second": {"r²SCAN": 8.2, "HSE06": 8.5, "DD-PBE0": 8.6, "HISS": 8.6, "HSE06, relaxed": 8.8}, "range_in_decades": 0.6}, "250 °C": {"prefactor_THz": 9.6, "log10_of_the_rate_per_second": {"r²SCAN": 9.6, "HSE06": 9.9, "DD-PBE0": 9.9, "HISS": 9.9, "HSE06, relaxed": 10.1}, "range_in_decades": 0.4}, "400 °C": {"prefactor_THz": 10.0, "log10_of_the_rate_per_second": {"r²SCAN": 10.4, "HSE06": 10.6, "DD-PBE0": 10.6, "HISS": 10.6, "HSE06, relaxed": 10.7}, "range_in_decades": 0.3}}}, {"hop": "the vacancy moves", "saddles_on_the_way": 2, "at_the_highest": "a rearrangement on the way", "film's_change": {"furthest_move": "O by 2.12 Å", "move_over_0.5_Å": "2 O, 2 Ga, 1 In and 1 Mg", "bonds_broken": "1 In–O and 2 Ga–O", "bonds_made": "2 In–O, 2 Ga–O and 1 Mg–O"}, "saddle": {"its_unstable_mode_moves_most": "O", "moving_O's_metals": "Mg at 1.93 Å (4 O), Mg at 1.94 Å (4 O), In at 2.43 Å (5 O)", "atoms_within_3.5_Å_of_the_moving_O_xyz": "O 0.00 0.00 0.00; Mg 0.80 0.28 -1.73; Mg -1.15 -1.54 0.29; In -0.85 2.28 -0.03; Ga 1.75 -1.67 0.37; O 2.33 1.38 -1.06; O -0.06 -0.20 2.94; O 0.39 -2.92 0.18; O -0.26 1.95 -2.20; O 0.93 -1.45 -2.65; O 2.42 -0.95 1.91; O -1.70 -2.44 -1.40; Ga 1.65 0.46 2.84; O -2.06 -1.73 1.99; O -0.90 2.60 2.02", "imaginary_wavenumber_cm⁻¹": 199}, "end": {"metals_about_the_emptied_site": "InGaMg"}, "end_over_the_start_eV": {"r²SCAN": 0.35, "HSE06": 0.35, "DD-PBE0": 0.34, "HISS": 0.39, "HSE06, relaxed": 0.35}, "barrier_eV": {"r²SCAN": 0.83, "HSE06": 0.95, "DD-PBE0": 0.99, "HISS": 1.13, "HSE06, relaxed": 0.95}, "barrier's_range_across_methods": {"eV": 0.3, "percent_of_their_mean": 31}, "zero-point_change_eV": -0.01, "rates": {"100 °C": {"prefactor_THz": 1.7, "log10_of_the_rate_per_second": {"r²SCAN": 1.0, "HSE06": -0.6, "DD-PBE0": -1.1, "HISS": -3.1, "HSE06, relaxed": -0.6}, "range_in_decades": 4.1}, "250 °C": {"prefactor_THz": 1.5, "log10_of_the_rate_per_second": {"r²SCAN": 4.2, "HSE06": 3.0, "DD-PBE0": 2.7, "HISS": 1.3, "HSE06, relaxed": 3.0}, "range_in_decades": 2.9}, "400 °C": {"prefactor_THz": 1.5, "log10_of_the_rate_per_second": {"r²SCAN": 6.0, "HSE06": 5.1, "DD-PBE0": 4.8, "HISS": 3.7, "HSE06, relaxed": 5.0}, "range_in_decades": 2.3}}}, {"hop": "the vacancy moves", "saddles_on_the_way": 2, "film's_change": {"furthest_move": "O by 2.10 Å", "move_over_0.5_Å": "6 O, 2 In, 1 Ga and 1 Mg", "bonds_broken": "5 In–O, 1 Ga–O and 1 Mg–O", "bonds_made": "2 In–O, 1 Ga–O and 3 Mg–O"}, "saddle": {"its_unstable_mode_moves_most": "O", "moving_O's_metals": "Ga at 1.82 Å (4 O), Ga at 1.82 Å (4 O), Mg at 2.65 Å (4 O)", "atoms_within_3.5_Å_of_the_moving_O_xyz": "O 0.00 0.00 0.00; Ga 0.25 -1.78 -0.29; Ga -0.38 0.71 1.63; Ga 1.25 2.13 -0.23; Mg -0.95 0.66 -2.38; O 0.54 1.81 -1.89; O 0.15 2.40 1.26; O -2.07 0.04 1.88; O 1.39 -1.75 -1.73; O -1.45 -2.47 -0.67; O 0.99 -2.62 1.22; Mg 2.25 0.15 -2.14; O 2.86 1.12 -0.48; Mg -3.07 -1.07 -0.32; O 0.24 0.07 3.33", "imaginary_wavenumber_cm⁻¹": 88}, "end": {"metals_about_the_emptied_site": "Ga3"}, "end_over_the_start_eV": {"r²SCAN": 0.72, "HSE06": 0.73, "DD-PBE0": 0.78, "HISS": 0.87, "HSE06, relaxed": 0.72}, "barrier_eV": {"r²SCAN": 0.9, "HSE06": 0.9, "DD-PBE0": 0.94, "HISS": 1.02, "HSE06, relaxed": 0.89}, "barrier's_range_across_methods": {"eV": 0.13, "percent_of_their_mean": 14}, "zero-point_change_eV": -0.03, "rates": {"100 °C": {"prefactor_THz": 11.0, "log10_of_the_rate_per_second": {"r²SCAN": 0.9, "HSE06": 0.9, "DD-PBE0": 0.4, "HISS": -0.7, "HSE06, relaxed": 1.1}, "range_in_decades": 1.8}, "250 °C": {"prefactor_THz": 10.0, "log10_of_the_rate_per_second": {"r²SCAN": 4.4, "HSE06": 4.3, "DD-PBE0": 4.0, "HISS": 3.2, "HSE06, relaxed": 4.5}, "range_in_decades": 1.3}, "400 °C": {"prefactor_THz": 9.5, "log10_of_the_rate_per_second": {"r²SCAN": 6.3, "HSE06": 6.2, "DD-PBE0": 6.0, "HISS": 5.4, "HSE06, relaxed": 6.3}, "range_in_decades": 1.0}}}]}, {"charge": "0", "start": {"vacant_O_site_in_the_perfect_film": {"its_metals_(and_how_many_O_each_has)": "Ga at 1.82 Å (4 O), Mg at 1.90 Å (4 O), Mg at 1.92 Å (4 O)", "Bader_charge_e": -1.51, "electron's_potential_energy_over_the_mean_at_O_eV": 1.03}, "trapped_electrons": {"of_the_highest_filled_level": "Ga with 3 O has 30% (and gains 1.19 e), Mg with 3 O has 10% (and gains 0.04 e), Mg with 4 O has 7% (and gains 0.03 e)", "closest_of_those_metals": "Ga–Mg at 2.67 Å, against 2.96 in the perfect film"}}, "search": "12 relaxations at neighbouring places, 13 NEBs and 13 saddles", "ionising": "It can give electrons to the conduction band. In r²SCAN the lowest such way found has its top 0.44 eV over the start. That is only an upper bound, and has no rate, since the band lies well over its true edge at this k-point.", "hops": "None with a converged saddle and its electrons trapped all the way was found within about 3.5 eV, which doesn't show that there is none.", "notes": ["The search went on past any minimum in which its electrons stayed on the same two metals, or in the same lone pair of a Sn, Sb or Ge, and counted that as its own site."]}], "note_on_the_runs": "A run of rough relaxations has up to four, with the time of all and the steps of the longest.", "run_times": ["rough r²SCAN relaxations of a search, in our DFT code, 9 runs (153 atoms): 256 to 1,295 s each on 4 vCPUs (AMD EPYC, Intel Xeon).", "rough r²SCAN bands, with their saddles and descents, in our DFT code, 83 runs (153 atoms): 180 to 5,261 s each on 4 vCPUs (AMD EPYC, Intel Xeon).", "r²SCAN saddle search and single point, in our DFT code, 4 runs (153 atoms): 147 to 812 s each on 8 vCPUs (AMD EPYC, Intel Xeon).", "single points in HSE06, DD-PBE0, HISS, with the search for lower states, in our DFT code, 6 runs (153 atoms): 35 to 85 s each on one H100.", "HSE06 saddle search and single point, in our DFT code, 3 runs (153 atoms): 28 to 38 s each on one H100.", "r²SCAN relaxation and single point, in our DFT code, 3 runs (153 atoms): 167 to 495 s each on 8 vCPUs (AMD EPYC, Intel Xeon).", "HSE06 relaxation and single point, in our DFT code, 3 runs (153 atoms): 23 to 26 s each on one H100.", "the whole cell's rough r²SCAN force constants, by finite differences, in our DFT code, 4 runs (153 atoms): 144 to 194 s each on one H100."]}